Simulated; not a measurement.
{"film": "amorphous In–Ga–Zn oxide (In:Ga:Zn = 3:2:1)", "defect": "an added H₂ molecule", "series": "H₂ molecules in amorphous In–Ga–Zn oxide (In:Ga:Zn = 3:2:1), from site to site", "method": "Plane-wave PAW DFT in our DFT code, at the one k-point (¼, ¼, ¼) and at the film's own fixed lattice. r²SCAN found the structures, with the middle of a smooth cutoff at 330 eV in the searches and then at 540 eV. HSE06, DD-PBE0 and HISS are single points at those structures, at 510 eV. DD-PBE0 has 1/ε∞ = 0.267 of exact exchange, by the film's calculated ε∞, and HISS is a double range-separated hybrid. An even number of electrons was relaxed without spin, and then tested for a lower magnetic state in r²SCAN, but in the hybrids only at saddles with a narrow gap. \"HSE06, relaxed\" is no single point, but has each structure converged again in HSE06. At each charge DFT relaxed starting structures about the site, and for a full shell that stayed there a learned potential proposed more. The lowest form at the site was taken, which needn't be the lowest in the cell. Where hops were searched, it then settled, step by step, into any lower minimum that it reaches with its electrons kept, either over less than 0.2 eV or, if that minimum is no hop away, by a way no higher than its lowest hop. Values are for the settled form unless they say otherwise. Only intact H₂ was searched, and a split pair may lie lower. Its turning is treated as a harmonic vibration, which is crude in a wide void. A hop moves an O or H by over 1.5 Å to another site, or changes what an H is bonded to. It keeps any trapped electrons at every minimum and saddle on its way, and in r²SCAN has a barrier back of at least 0.15 eV. Its barrier is r²SCAN's highest saddle over the start, with no zero-point energy or correction for images. Where it has several, those within 0.1 eV of that one were tested too, and some lower ones, as where its prefactor is large. Its rate adds the waiting time over any of them that lengthens the wait by a quarter or more in some method. An untested one may still be the slowest. A rate is along that one way, and counts no time in any minimum but the start. A hop's end may fall further. A single hop may be undone, so these aren't the activation energies of diffusion. Climbing-image nudged elastic bands (NEBs) ran towards the likeliest neighbouring minima. A saddle was sought at each hump, and any that converged was relaxed down both sides, until saddles, or NEBs with no hump, joined the two ends, or a few rounds had run. The lowest hops found are given, with each sort of end in turn. Rates are from harmonic transition-state theory with quantum modes and no thermal expansion, times Skodje and Truhlar's tunnelling factor for a parabolic barrier. A prefactor is one saddle's rate divided by exp(−barrier/kT), so it includes the zero-point energy, which the barrier leaves out. Every method's rate has r²SCAN's prefactor, in which any other mode within 15 cm⁻¹ of zero counts as 15. The modes are the whole cell's, at the lower cutoff. Structures and charges are r²SCAN's. In, Ga and Zn count as bonded to O within 2.65, 2.35 and 2.5 Å, and to H within 2.45, 2.2 and 2.25. A bond to O is broken or made if it passes that by 0.15 Å on both sides. Coordinates are in Å from the O, the vacant site, the H or the middle of two H.", "film's_making": "The film is modelled by 8 cubic, periodic and stoichiometric cells of 174 atoms, with no surface and no hydrogen of their own. A learned potential cooled each from a melt, at 10 K/ps from 1,900 to 700 K, at no pressure. r²SCAN relaxed the cells to zero pressure, though a cube keeps a shear stress of about 1 GPa, and aged them: it put a vacancy (neutral, and +2) or a proton at each O, or a hydride beside each metal atom, relaxed, undid that and relaxed again, and kept any form that was over 0.04 eV lower with no O–O or metal–metal bond. A wider search can still find lower ones. A sputtered or ALD film isn't made so, and its structure may differ.", "known_errors": "At 34 sites r²SCAN's search was repeated with twice the effort and another seed. Of their 50 lowest barriers, 37 stayed within 0.05 eV. The rest moved by a median of 24%, and three several-fold, mostly as the defect began in another form. At the full cutoff and with opposite finite differences, 12 hops' r²SCAN prefactors moved by 0.08 of a decade (root mean square; 20%), but the harmonic approximation itself wasn't tested. Converged again in cells eight times as large, in r²SCAN at the lower cutoff, 61 barriers moved by 0.10 eV (root mean square; 12% of their mean), and most where the defect rearranges the film widely. Nine more had saddles whose filled level lay over r²SCAN's conduction edge or within 0.3 eV of it, and at least four of those ionised. Even with their electrons kept at the defect, the nine fell by 25% on average (17% in HSE06 at those structures), and two by over 75%. At the same structures, 31 r²SCAN barriers differed in VASP by 0.05 eV (root mean square; 6%). Against the RPA at the same structures, 36 barriers of defects with H were on average 12% lower in r²SCAN, and 7 to 8% in HSE06 and DD-PBE0, while HISS's scattered by 12%. For 24 of bare vacancies, the root mean square difference was 5% in HSE06 and DD-PBE0, 10% in r²SCAN and 14% in HISS.", "lab_check": "We found no measured barrier or rate that is known to be this defect's, so these values are unchecked. Models of films' anneals and transistors' drift that were built on like calculations have missed their tests against measurements.", "cell": {"atoms": "In36 Ga24 Zn12 O102", "side_Å": 12.99, "film's_density_g/cm³": 6.15}, "site": "cell 3, site 88, an O that was chosen beside its cell's widest void", "charges": [{"charge": "0", "start": {"hydrogen_is": "H₂", "hydrogen": [{"nearest_O_Å": 2.473, "other_H_Å": 0.751, "Bader_charge_e": -0.1}, {"nearest_O_Å": 2.074, "other_H_Å": 0.751, "Bader_charge_e": 0.08}]}, "search": "66 relaxations at neighbouring places, 53 NEBs and 60 saddles", "hops": [{"hop": "H₂ moves to another place", "saddles_on_the_way": 1, "H_moves_Å": [3.37, 2.28], "film's_change": {"furthest_move": "O by 0.22 Å"}, "saddle": {"its_unstable_mode_moves_most": "H", "hydrogen": [{"nearest_O_Å": 2.244, "other_H_Å": 0.751, "Bader_charge_e": -0.13}, {"nearest_O_Å": 1.931, "other_H_Å": 0.751, "Bader_charge_e": 0.11}], "atoms_within_3.5_Å_of_the_moving_H_xyz": "H 0.00 0.00 0.00; H -0.32 -0.16 0.66; O 0.47 -0.94 -1.98; Zn -1.48 -0.59 -1.60; O 1.87 1.40 0.47; In 2.17 0.06 -1.19; O -2.34 -1.04 0.09; O -0.57 0.15 2.55; Zn 1.08 1.15 2.28; O -0.44 2.82 -1.37; O -1.42 0.83 -2.94; Ga -1.93 -2.78 0.46; In 1.30 3.22 -0.34", "imaginary_wavenumber_cm⁻¹": 336}, "end": {"hydrogen_is": "H₂", "hydrogen": [{"nearest_O_Å": 2.161, "other_H_Å": 0.751, "Bader_charge_e": 0.0}, {"nearest_O_Å": 2.306, "other_H_Å": 0.751, "Bader_charge_e": -0.02}]}, "end_over_the_start_eV": {"r²SCAN": 0.01, "HSE06": 0.03, "DD-PBE0": 0.03, "HISS": 0.05, "HSE06, relaxed": 0.02}, "barrier_eV": {"r²SCAN": 0.35, "HSE06": 0.32, "DD-PBE0": 0.32, "HISS": 0.31, "HSE06, relaxed": 0.32}, "barrier's_range_across_methods": {"eV": 0.04, "percent_of_their_mean": 12}, "zero-point_change_eV": 0.01, "rates": {"100 °C": {"prefactor_THz": 1.9, "log10_of_the_rate_per_second": {"r²SCAN": 7.6, "HSE06": 8.0, "DD-PBE0": 8.0, "HISS": 8.1, "HSE06, relaxed": 8.0}, "range_in_decades": 0.5, "H's_rate_over_D's": 1.3}, "250 °C": {"prefactor_THz": 2.1, "log10_of_the_rate_per_second": {"r²SCAN": 9.0, "HSE06": 9.3, "DD-PBE0": 9.3, "HISS": 9.3, "HSE06, relaxed": 9.3}, "range_in_decades": 0.4, "H's_rate_over_D's": 1.4}, "400 °C": {"prefactor_THz": 2.1, "log10_of_the_rate_per_second": {"r²SCAN": 9.7, "HSE06": 10.0, "DD-PBE0": 10.0, "HISS": 10.0, "HSE06, relaxed": 10.0}, "range_in_decades": 0.3, "H's_rate_over_D's": 1.4}}}, {"hop": "from H₂ to one H on metal and a hydroxyl", "saddles_on_the_way": 2, "H_moves_Å": [2.37, 1.75], "film's_change": {"furthest_move": "Zn by 0.86 Å", "move_over_0.5_Å": "1 Zn and 1 O", "bonds_broken": "1 In–O and 2 Zn–O", "bonds_made": "1 In–O and 1 Zn–O"}, "saddle": {"its_unstable_mode_moves_most": "H", "hydrogen": [{"nearest_O_Å": 2.429, "its_metals": "In at 2.02 Å (5 O), Zn at 2.11 Å (4 O)", "other_H_Å": 1.991, "Bader_charge_e": -0.49}, {"nearest_O_Å": 0.983, "next_O_Å": 1.98, "between_those_O_Å": 2.83, "nearest_O's_metals": "Zn at 2.01 Å (4 O), Zn at 2.15 Å (4 O), In at 2.15 Å (5 O)", "other_H_Å": 1.991, "Bader_charge_e": 0.62}], "atoms_within_3.5_Å_of_the_moving_H_xyz": "H 0.00 0.00 0.00; H -1.82 0.23 0.77; In 0.97 0.56 -1.68; Zn 0.17 1.62 1.35; O 1.02 2.18 -0.30; O -1.73 0.65 1.65; O 2.39 -0.75 -0.90; O -0.56 -0.41 -2.76; O 0.28 -2.59 1.41; In 1.85 -2.55 -0.01; O -3.14 -0.39 -0.57; Zn -2.45 -0.01 -2.36; O 2.17 1.70 2.00", "imaginary_wavenumber_cm⁻¹": 133}, "end": {"hydrogen_is": "one H on metal and a hydroxyl", "hydrogen": [{"nearest_O_Å": 2.516, "its_metals": "Zn at 1.61 Å (4 O), Zn at 1.75 Å (3 O)", "other_H_Å": 3.033, "Bader_charge_e": -0.43}, {"nearest_O_Å": 1.001, "next_O_Å": 1.6, "between_those_O_Å": 2.58, "nearest_O's_metals": "Zn at 2.01 Å (3 O), In at 2.05 Å (5 O), Zn at 2.37 Å (4 O)", "other_H_Å": 3.033, "Bader_charge_e": 0.63}]}, "end_over_the_start_eV": {"r²SCAN": 0.04, "HSE06": -0.14, "DD-PBE0": -0.15, "HISS": -0.25, "HSE06, relaxed": -0.15}, "barrier_eV": {"r²SCAN": 0.68, "HSE06": 0.58, "DD-PBE0": 0.58, "HISS": 0.63, "HSE06, relaxed": 0.57}, "barrier's_range_across_methods": {"eV": 0.11, "percent_of_their_mean": 18}, "zero-point_change_eV": 0.04, "other_saddles_that_slow_it": [{"over_r²SCAN's_highest_eV": {"r²SCAN": -0.02, "HSE06": 0.09, "DD-PBE0": 0.11, "HISS": 0.18}, "imaginary_wavenumber_cm⁻¹": 884, "zero-point_change_eV": -0.08, "prefactor_THz": {"100 °C": 93.0, "250 °C": 37.0, "400 °C": 22.0}}], "rates": {"100 °C": {"prefactor_THz": 2.5, "log10_of_the_rate_per_second": {"r²SCAN": 3.2, "HSE06": 4.4, "DD-PBE0": 4.3, "HISS": 3.0, "HSE06, relaxed": 4.6}, "range_in_decades": 1.6, "H's_rate_over_D's": 1.0}, "250 °C": {"prefactor_THz": 3.1, "log10_of_the_rate_per_second": {"r²SCAN": 5.9, "HSE06": 6.7, "DD-PBE0": 6.6, "HISS": 5.7, "HSE06, relaxed": 6.8}, "range_in_decades": 1.1, "H's_rate_over_D's": 1.2}, "400 °C": {"prefactor_THz": 3.3, "log10_of_the_rate_per_second": {"r²SCAN": 7.4, "HSE06": 7.9, "DD-PBE0": 7.9, "HISS": 7.2, "HSE06, relaxed": 8.0}, "range_in_decades": 0.9, "H's_rate_over_D's": 1.3}}, "notes": ["Its rates, and H's over D's (in r²SCAN), count the other saddle given too, while the barrier and the prefactor beside them are those of r²SCAN's highest alone. A height over it is from single points at both saddles, as the search left them, with spin tested only at a narrow gap. Relaxed HSE06 takes HSE06's."]}, {"hop": "from H₂ to one H on metal and a hydroxyl", "saddles_on_the_way": 1, "H_moves_Å": [0.55, 1.13], "film's_change": {"furthest_move": "Zn by 0.69 Å", "move_over_0.5_Å": "1 Zn and 1 Ga", "bonds_broken": "1 In–O, 1 Ga–O and 1 Zn–O", "bonds_made": "1 Zn–O"}, "saddle": {"its_unstable_mode_moves_most": "H", "hydrogen": [{"nearest_O_Å": 2.247, "its_metals": "Ga at 1.93 Å (4 O)", "other_H_Å": 1.014, "Bader_charge_e": -0.43}, {"nearest_O_Å": 1.238, "next_O_Å": 2.4, "between_those_O_Å": 2.97, "nearest_O's_metals": "Zn at 1.98 Å (4 O), Zn at 2.05 Å (4 O), In at 2.16 Å (5 O)", "other_H_Å": 1.014, "Bader_charge_e": 0.43}], "atoms_within_3.5_Å_of_the_moving_H_xyz": "H 0.00 0.00 0.00; H 0.23 -0.70 -0.69; O -0.22 0.76 0.95; O -2.03 -0.04 -1.27; Ga -1.37 -1.75 -0.94; Zn -0.61 -0.67 2.26; Zn 1.47 1.91 0.82; O -1.37 -2.11 0.90; O 1.85 1.94 -1.05; In -2.12 1.76 1.06; O 1.56 -2.43 0.75; Zn -1.16 0.25 -3.00; Ga 0.03 -3.33 1.03", "imaginary_wavenumber_cm⁻¹": 951}, "end": {"hydrogen_is": "one H on metal and a hydroxyl", "hydrogen": [{"nearest_O_Å": 2.532, "its_metals": "Ga at 1.66 Å (4 O)", "other_H_Å": 1.79, "Bader_charge_e": -0.47}, {"nearest_O_Å": 0.983, "next_O_Å": 2.28, "between_those_O_Å": 2.94, "nearest_O's_metals": "Zn at 2.04 Å (4 O), Zn at 2.15 Å (4 O), In at 2.19 Å (5 O)", "other_H_Å": 1.79, "Bader_charge_e": 0.6}]}, "end_over_the_start_eV": {"r²SCAN": 0.43, "HSE06": 0.34, "DD-PBE0": 0.33, "HISS": 0.34, "HSE06, relaxed": 0.33}, "barrier_eV": {"r²SCAN": 0.7, "HSE06": 0.71, "DD-PBE0": 0.73, "HISS": 0.85, "HSE06, relaxed": 0.7}, "barrier's_range_across_methods": {"eV": 0.15, "percent_of_their_mean": 20}, "zero-point_change_eV": -0.06, "rates": {"100 °C": {"prefactor_THz": 190.0, "log10_of_the_rate_per_second": {"r²SCAN": 4.9, "HSE06": 4.7, "DD-PBE0": 4.4, "HISS": 2.9, "HSE06, relaxed": 4.8}, "range_in_decades": 2.0, "H's_rate_over_D's": 3.3}, "250 °C": {"prefactor_THz": 74.0, "log10_of_the_rate_per_second": {"r²SCAN": 7.1, "HSE06": 7.0, "DD-PBE0": 6.8, "HISS": 5.7, "HSE06, relaxed": 7.1}, "range_in_decades": 1.4, "H's_rate_over_D's": 2.6}, "400 °C": {"prefactor_THz": 43.0, "log10_of_the_rate_per_second": {"r²SCAN": 8.4, "HSE06": 8.3, "DD-PBE0": 8.2, "HISS": 7.3, "HSE06, relaxed": 8.4}, "range_in_decades": 1.1, "H's_rate_over_D's": 2.3}}}], "notes": ["It also shifts to and from a neighbouring place, over less than 0.2 eV and with too low a barrier back to count as a hop."]}], "note_on_the_runs": "A run of rough relaxations has up to four, with the time of all and the steps of the longest.", "run_times": ["rough r²SCAN relaxations of a search, in our DFT code, 9 runs (176 atoms): 75 to 622 s each on 8 vCPUs (AMD EPYC).", "rough r²SCAN bands, with their saddles and descents, in our DFT code, 47 runs (176 atoms): 121 to 3,255 s each on 8 vCPUs (AMD EPYC, Intel Xeon).", "rough r²SCAN relaxations of a search, in our DFT code, 9 runs (176 atoms): 447 to 1,791 s each on 4 vCPUs (AMD EPYC).", "rough r²SCAN bands, with their saddles and descents, in our DFT code, 6 runs (176 atoms): 665 to 3,520 s each on 4 vCPUs (AMD EPYC, Intel Xeon).", "r²SCAN saddle search and single point, in our DFT code, 3 runs (176 atoms): 256 to 552 s each on 8 vCPUs (AMD EPYC, Intel Xeon).", "single points in HSE06, DD-PBE0, HISS, with the search for lower states, in our DFT code, 6 runs (176 atoms): 42 to 60 s each on one H100.", "HSE06 saddle search and single point, in our DFT code, 3 runs (176 atoms): 36 to 45 s each on one H100.", "r²SCAN relaxation and single point, in our DFT code, 3 runs (176 atoms): 193 to 381 s each on 8 vCPUs (AMD EPYC, Intel Xeon).", "HSE06 relaxation and single point, in our DFT code, 3 runs (176 atoms): 27 to 34 s each on one H100.", "the whole cell's rough r²SCAN force constants, by finite differences, in our DFT code, 5 runs (176 atoms): 210 to 248 s each on one H100.", "single points in r²SCAN, HSE06, DD-PBE0, HISS, with the search for lower states, in our DFT code, 2 runs (176 atoms): 54 to 66 s each on one H100."]}